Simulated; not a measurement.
{"series": "Mn clusters on Ag(111)", "what_changes": "the number of atoms", "about": "These values are gathered from the members' own records, and the series may have further members that aren't given here. A pair of members is compared in the methods that have both. The methods disagree on it if two put it in opposite orders, each by more than any stated margin, and it's otherwise too close to tell if one is within that margin. Signs are counted likewise. A percentage is null where the mean size is within the margin. Agreement between methods doesn't show that they're right.", "quantities": [{"quantity": "heaped less flat, for the whole cluster (positive if flat is lower), in eV", "methods_and_checks": ["Slab DFT in our DFT code, on the lowest flat and heaped clusters that a search with learned potentials and DFT found. Each semilocal method relaxed those, and any hybrid's or VASP's values are single points. A positive binding is a gain. One that breaks or much stretches a bond of the slab counts as reacted, and is used only where no other was found, or where most clusters react. A cluster is heaped if an atom sits on top of others, or stands over 1.2 Å above one and clearly further from the slab, so an upright one counts. Any other is called flat, and can be tilted, puckered or even three-dimensional. Either may be a saddle. This method missed our own marks against measurements. In r²SCAN+rVV10, dimers' binding on metals had a median error of 47% (0.09 eV; always guessing the measured median gives 34%), too strong in 6 of 14, with the right sign in 10 of 11 changes over 0.1 eV. Lone atoms' binding, nearly all on metals, had a median error of 26% (0.53 eV; always guessing the measured median gives 15%), too strong in 21 of 26, with the right sign in 48 of 62 changes over 0.1 eV. Whether the flat cluster of six is the lower gave the observed wetting in 50 of 59 pairs, and wrongly said 'wets' in 9 and 'does not wet' in 0, while guessing that metals alone are wetted gets 50. No nitride, silica or passivated face was among these. The search can miss a form's lowest cluster, and the slab, its mesh or a sheet's cell can be too small. A search of twice the effort from another seed, on 25 random pairs whose surface mostly stays intact, ended over 0.1 eV lower for 8 of 129 structures and as much higher for 1 (by at most 1.2 eV, or 11% of that one's binding against free atoms). It found 6 forms that the first hadn't, and missed 3. With a denser mesh (and a metal one layer thicker) or a wider sheet, the binding per atom of 12 clusters of four against free atoms moved by at most 0.09 eV (2%). Heaped less flat moved by at most 0.11 eV (10% of its mean size), but for one case whose new search missed the lowest heap, by 2.0 eV."], "members": [{"member": "2 atoms", "r²SCAN+rVV10": 1.42, "RPBE": 0.91}, {"member": "3 atoms", "r²SCAN+rVV10": 1.2, "RPBE": 0.81}, {"member": "4 atoms", "r²SCAN+rVV10": 0.73, "RPBE": 0.36, "PBEsol": 0.63}, {"member": "5 atoms", "r²SCAN+rVV10": 0.51, "RPBE": 0.07, "PBEsol": 0.15}, {"member": "6 atoms", "r²SCAN+rVV10": 0.16, "RPBE": -0.02, "PBEsol": 0.04}], "agreement": {"margin": 0.05, "all methods": {"on_each_member's_sign": {"agree": 4, "disagree": 0, "too_close_to_tell": 1}, "on_each_pair's_order": {"agree": 10, "disagree": 0}}, "RPBE against r²SCAN+rVV10": {"on_each_member's_sign": {"agree": 4, "disagree": 0, "too_close_to_tell": 1}, "on_each_pair's_order": {"agree": 10, "disagree": 0}, "mean_difference": -0.378, "mean_absolute_difference_as_percent_of_the_mean_size": 47.0, "mean_absolute_difference_in_changes_between_members_as_percent_of_their_mean_size": 22.7}, "PBEsol against r²SCAN+rVV10": {"on_each_member's_sign": {"agree": 2, "disagree": 0, "too_close_to_tell": 1}, "on_each_pair's_order": {"agree": 3, "disagree": 0}, "mean_difference": -0.193, "mean_absolute_difference_as_percent_of_the_mean_size": 41.4, "mean_absolute_difference_in_changes_between_members_as_percent_of_their_mean_size": 45.6}}}, {"quantity": "binding of the last atom, against a lone adatom, in eV", "methods_and_checks": ["Slab DFT in our DFT code, on the lowest flat and heaped clusters that a search with learned potentials and DFT found. Each semilocal method relaxed those, and any hybrid's or VASP's values are single points. A positive binding is a gain. One that breaks or much stretches a bond of the slab counts as reacted, and is used only where no other was found, or where most clusters react. A cluster is heaped if an atom sits on top of others, or stands over 1.2 Å above one and clearly further from the slab, so an upright one counts. Any other is called flat, and can be tilted, puckered or even three-dimensional. Either may be a saddle. This method missed our own marks against measurements. In r²SCAN+rVV10, dimers' binding on metals had a median error of 47% (0.09 eV; always guessing the measured median gives 34%), too strong in 6 of 14, with the right sign in 10 of 11 changes over 0.1 eV. Lone atoms' binding, nearly all on metals, had a median error of 26% (0.53 eV; always guessing the measured median gives 15%), too strong in 21 of 26, with the right sign in 48 of 62 changes over 0.1 eV. Whether the flat cluster of six is the lower gave the observed wetting in 50 of 59 pairs, and wrongly said 'wets' in 9 and 'does not wet' in 0, while guessing that metals alone are wetted gets 50. No nitride, silica or passivated face was among these. The search can miss a form's lowest cluster, and the slab, its mesh or a sheet's cell can be too small. A search of twice the effort from another seed, on 25 random pairs whose surface mostly stays intact, ended over 0.1 eV lower for 8 of 129 structures and as much higher for 1 (by at most 1.2 eV, or 11% of that one's binding against free atoms). It found 6 forms that the first hadn't, and missed 3. With a denser mesh (and a metal one layer thicker) or a wider sheet, the binding per atom of 12 clusters of four against free atoms moved by at most 0.09 eV (2%). Heaped less flat moved by at most 0.11 eV (10% of its mean size), but for one case whose new search missed the lowest heap, by 2.0 eV."], "members": [{"member": "2 atoms", "r²SCAN+rVV10": 0.26, "RPBE": 0.33, "PBEsol": 0.23}, {"member": "3 atoms", "r²SCAN+rVV10": 0.76, "RPBE": 0.84, "PBEsol": 0.9}, {"member": "4 atoms", "r²SCAN+rVV10": 0.61, "RPBE": 0.75, "PBEsol": 0.8}, {"member": "5 atoms", "r²SCAN+rVV10": 0.77, "RPBE": 0.81, "PBEsol": 0.87}, {"member": "6 atoms", "r²SCAN+rVV10": 0.71, "RPBE": 0.82, "PBEsol": 0.86}], "agreement": {"margin": 0.05, "all methods": {"on_each_member's_sign": {"agree": 5, "disagree": 0}, "on_each_pair's_order": {"agree": 7, "disagree": 0, "too_close_to_tell": 3}}, "RPBE against r²SCAN+rVV10": {"on_each_member's_sign": {"agree": 5, "disagree": 0}, "on_each_pair's_order": {"agree": 7, "disagree": 0, "too_close_to_tell": 3}, "mean_difference": 0.088, "mean_absolute_difference_as_percent_of_the_mean_size": 14.1, "mean_absolute_difference_in_changes_between_members_as_percent_of_their_mean_size": 20.5}, "PBEsol against r²SCAN+rVV10": {"on_each_member's_sign": {"agree": 5, "disagree": 0}, "on_each_pair's_order": {"agree": 7, "disagree": 0, "too_close_to_tell": 3}, "mean_difference": 0.11, "mean_absolute_difference_as_percent_of_the_mean_size": 19.6, "mean_absolute_difference_in_changes_between_members_as_percent_of_their_mean_size": 41.9}}}]}